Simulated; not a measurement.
{"reaction": "IrCl(CO)2 + H2 → IrH2Cl(CO)2", "what": "Oxidative addition in the gas: the metal inserts into the H–H bond of H2.", "about": "One reaction of two uncharged molecules in the gas. The first is a precursor for atomic layer or chemical vapour deposition, a fragment of one or the product of its earlier exchanges, and the other a co-reactant, etchant, by-product or radical that it may meet. Such reactions run where doses overlap, and are only analogues of those on a surface. The reaction was listed by rule, so the same pair may react faster in another way, and its molecules may never have been made. Each is taken as a monomer, though some, such as BH3 and many of Al's, dimerise. Formulas show which atoms are joined, and no multiple bonds.", "method": {"program": "PySCF 2.15.1, in Gaussian basis sets with density fitting. Elements beyond Kr have scalar-relativistic core potentials, and lighter ones no relativity.", "search": "The learned potential OrbMol-v2 searched each molecule's shapes, conformers and spins. It sought the path from random guesses with the bonds half made, and by drawing the free molecules together, and followed each saddle down on both sides. Isomers of one complex are taken to interconvert freely.", "structures": "The lowest few forms of each molecule and the lowest path's saddles were relaxed in ωB97X-D3(BJ), in def2-TZVP with def2-SVP on C and H. So were that path's intermediates, and the reactants' complex and the deepest one where the potential binds them by over 34 kJ/mol, in one whole spin. That functional also gave the harmonic vibrations (by finite differences), the dipoles, the Mayer bond orders and the Hirshfeld charges, whose free atoms are spherical, spin-restricted Hartree–Fock ones.", "energies": "Single points on those structures in def2-TZVPD, with no counterpoise correction. ωB97M-V is the main method, and each molecule has the spin that is lowest in it. Open shells are unrestricted, and so is a singlet saddle, pair's complex or molecule with a partly filled d shell, where ωB97X-D3(BJ) finds that lower. Those states were tested for stability only in that functional, from which the others start. The d⁰ molecules of Cr, Ru and Os were tested too, unless a doubt says otherwise, but are taken as open shells only where all four functionals prefer that by 8 kJ/mol or more, since exact exchange favours it. Other singlet molecules are restricted and untested. r²SCAN has no exact exchange, and usually puts barriers too low. Spin–orbit coupling is left out, but for the levels of free O, OH and halogen atoms, which are from separate first-order PBE0 runs in our DFT code.", "CCSD(T)": "On restricted Hartree–Fock orbitals with a frozen core, in def2-TZVPP, plus MP2's change on going to def2-QZVPP. It isn't extrapolated to a complete basis. Transition metals' outer s and p shells, and the d shells of Ga to Br and In to I, are correlated in these valence bases with no counterpoise correction, which overbinds their saddles and complexes (by up to 26 kJ/mol, or 39%, in a few tests in MP2).", "thermal_terms": "Ideal gases at 1 bar, of rigid rotors with unscaled harmonic vibrations, each in one conformer. The entropy of modes under about 100 cm⁻¹ is damped by Grimme's formula. All the methods share these terms.", "rates": "Transition-state theory from the free reactants over each saddle, with Eckart's tunnelling. That is in series with their meeting, as hard spheres 5 Å across, and with the products' parting, by detailed balance with such a meeting (or for a single product, with its falling apart at kT/h). They're forward rates, in the limit of high pressure, with any complex in a steady state. An error of 10 kJ/mol changes one eightfold at 300 °C. The shared entropies' error can be tenfold too, and isn't in the spread."}, "known_errors": ["Against measurements on small molecules, ωB97M-V missed three of our five marks. Its reaction enthalpies are off by 7 kJ/mol on average (8%) in 27 cases with no transition metal, which passed, and by 20 (24%) in 14 with one, which missed. Its 16 rates of abstraction are off threefold on average, which passed. Its 12 other rates are off twentyfold, and their changes between like cases by 106%, which missed. The worst are its only two of transition metals: Ti(NMe2)4 with NH3 is ten million times too slow, for no known reason, and Fe(CO)4 with H2, which changes spin, 20,000 times too fast. Its 20 activation energies are off by 7 kJ/mol (42%), which missed. In that order CCSD(T), which lacks that Ti case, is off by 6%, 16%, elevenfold, eightfold and 21%. Four more cases have no calculated rate. Nearly all the rates are of silanes and germanes, and none is of Mo, W, Ru, Rh or Ir, nor of an exchange between centres, a silylation, an addition to an oxo or a transfer of O.", "In 47 random cases with a rate, most of them small, a separate search from other random starts gave one over ten times higher in 1 (2%), by 300,000 times, and over ten times lower in 2.", "DFT refines only the potential's lowest saddle for a stage, unless that fails. "], "molecules": {"IrCl(CO)2": {"spin": "singlet", "charges_e": ["Ir +0.11"], "dipole_D": 1.59, "symmetry_number": 2}, "H2": {"spin": "singlet", "reacting_bonds": ["H–H 0.76 Å, order 1.00"], "dipole_D": 0.0, "symmetry_number": 2}, "IrH2Cl(CO)2": {"spin": "singlet", "reacting_bonds": ["Ir–H 1.56 Å, order 0.86"], "charges_e": ["Ir +0.06"], "dipole_D": 3.16, "symmetry_number": 2}}, "the_parted_bond_in_the_product": "H–H 1.74 Å, order 0.08", "reaction_enthalpy_at_298_K_kJ_mol": {"ωB97M-V": -83.8, "PW6B95-D3(BJ)": -59.4, "PBE0-D3(BJ)": -67.3, "r²SCAN-D4": -59.8, "CCSD(T)": -70.0, "range": "24.4 kJ/mol, 36% of their mean size", "signs": "agree"}, "of_which_zero_point_kJ_mol": 17.3, "reaction_entropy_at_298_K_J_mol_K": -120.3, "ωB97M-V_reaction_free_energy_at_1_bar_kJ_mol": {"100 °C": -38.7, "200 °C": -26.3, "300 °C": -13.7, "400 °C": -1.2}, "paths": [{"whole_spin": "singlet", "tries": 192, "path": "The lowest that one search found. A lower one may exist.", "another_search": "Those tries were in two searches, of which the other gave a path that DFT didn't confirm whole.", "stages": [{"no_barrier": "On the potential the free reactants can fall together into an intermediate with both the old and the new bonds with no barrier. ωB97X-D3(BJ) single points at 22 places on that approach, from +3 to -61 kJ/mol over those molecules in their lowest spins, show none over 4 kJ/mol, though one between two of them wouldn't show, and that functional and basis tend to bind more than ωB97M-V does."}, {"saddle_between": "an intermediate with both the old and the new bonds and the product, by descents in DFT", "imaginary_mode_cm-1": "823i", "enthalpy_over_the_free_reactants_at_298_K_kJ_mol": {"ωB97M-V": -34.6, "PW6B95-D3(BJ)": -17.6, "PBE0-D3(BJ)": -27.4, "r²SCAN-D4": -21.1, "CCSD(T)": -23.8, "range": "17.0 kJ/mol, 68% of their mean size", "signs": "agree"}, "of_which_zero_point_kJ_mol": 10.9, "entropy_at_298_K_J_mol_K": -111.9, "parting": ["H–H 1.19 Å, order 0.29"], "forming": ["Ir–H 1.58 Å, order 0.71", "Ir–H 1.64 Å, order 0.63"], "charge_on_the_first_reactants_atoms_e": -0.08, "structure_Å": "Ir 0.00 0.00 0.00; C -0.80 -0.91 1.58; O -1.21 -1.51 2.44; C 1.36 0.83 0.97; O 2.19 1.36 1.56; Cl -1.75 -0.80 -1.28; H 1.13 -0.45 -1.02; H 0.64 0.56 -1.40"}], "lowest_complexes_found": [{"what": "an intermediate with both the old and the new bonds", "enthalpy_over_the_free_reactants_at_298_K_kJ_mol": {"ωB97M-V": -47.5, "PW6B95-D3(BJ)": -36.5, "PBE0-D3(BJ)": -42.5, "r²SCAN-D4": -33.2, "range": "14.3 kJ/mol, 36% of their mean size", "signs": "agree"}, "entropy_at_298_K_J_mol_K": -112.9, "parting": ["H–H 0.84 Å, order 0.66"], "forming": ["Ir–H 1.79 Å, order 0.31", "Ir–H 1.79 Å, order 0.31"], "charge_on_the_first_reactants_atoms_e": -0.16}]}], "rates": {"°C": [100, 200, 300, 400], "log10_rate_constant_cm3_per_molecule_and_s": {"ωB97M-V": [-8.8, -8.9, -9.1, -9.3], "PW6B95-D3(BJ)": [-9.8, -10.2, -10.4, -10.5], "PBE0-D3(BJ)": [-9.0, -9.2, -9.5, -9.8], "r²SCAN-D4": [-9.4, -9.8, -10.0, -10.2], "CCSD(T)": [-9.2, -9.5, -9.8, -10.0], "range": [1.0, 1.3, 1.3, 1.2]}, "ωB97M-V_log10_chance_per_collision": [0.0, -0.1, -0.3, -0.6], "ωB97M-V_limited_at_300_°C_by": "a saddle", "ωB97M-V_tunnelling_factor_at_the_highest_saddle": [1.0, 1.0, 1.0, 1.0]}, "doubts": ["A single product has to lose its energy in collisions, so at a reactor's low pressure the rate can be far lower, or the product may fall apart in another way.", "Some of these results are doubtful; see the notes after them."], "notes_on_the_results": {"doubts": ["Its highest saddle lies below the free reactants in electronic energy, where transition-state theory overstates the rate."]}, "run_times": ["search over shapes, conformers and spins, with the learned potential OrbMol-v2, 3 runs (2 to 8 atoms): 12 to 24 s each on 4 vCPUs (AMD EPYC, Intel Xeon).", "ωB97X-D3(BJ) relaxations and vibrations, and single points in four functionals, in PySCF, 2 runs (6 to 8 atoms): 1,696 to 3,289 s each on 16 vCPUs (AMD EPYC, Intel Xeon).", "ωB97X-D3(BJ) relaxations and vibrations, and single points in four functionals, in PySCF (2 atoms): 8 s on 4 vCPUs (AMD EPYC).", "search for a reaction's path, with the learned potential OrbMol-v2, 2 runs (8 atoms): 185 to 294 s each on 16 vCPUs (AMD EPYC).", "ωB97X-D3(BJ) saddle search and vibrations, and single points in four functionals, in PySCF, 3 runs (8 atoms): 548 to 1,394 s each on 8 vCPUs (AMD EPYC, Intel Xeon).", "ωB97X-D3(BJ) relaxation of a complex, its vibrations, and single points in four functionals, in PySCF, 2 runs (8 atoms): 305 to 463 s each on 8 vCPUs (AMD EPYC, Intel Xeon).", "CCSD(T) in a triple-zeta basis, and MP2 in that and a quadruple-zeta one, in PySCF, 3 runs (8 atoms): 772 to 1,264 s each on 16 vCPUs (AMD EPYC).", "ωB97X-D3(BJ) single points along a path, in PySCF (8 atoms): 209 s on 8 vCPUs (AMD EPYC).", "CCSD(T) in a triple-zeta basis, and MP2 in that and a quadruple-zeta one, in PySCF (6 atoms): 553 s on 8 vCPUs (AMD EPYC).", "CCSD(T) in a triple-zeta basis, and MP2 in that and a quadruple-zeta one, in PySCF (2 atoms): 4 s on 4 vCPUs (AMD EPYC)."]}